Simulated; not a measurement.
{"property": "binding of a point defect to a dislocation", "host": "Zr", "host_structure": "hcp", "dislocation": "prismatic ⟨a⟩ edge dislocation", "burgers_vector": "1/3⟨11-20⟩, 3.18 Å long", "line": "[0001]", "glide_plane": "{1-100}", "defect": "Y in place of Zr", "series": ["Substitutes for Zr, and its vacancy, at the prismatic ⟨a⟩ edge dislocation in Zr, by defect", "Y in place of Zr at the dislocations of Zr, by dislocation", "Substitutional Y at the prismatic ⟨a⟩ edge dislocation in hcp elements, by host"], "definition": "The defect's energy in the perfect crystal less that at its best place found at the core, each over the same cell without it, so that a positive value means attraction. The defect is defined by the atoms added and removed, and may take any shape.", "cell": "A periodic cell of 648 atoms, 10.2 Å long along the line, has two straight dislocations of opposite sign. Each lies 25 Å from the nearest other, and the cell was strained to cancel its mean normal stresses across the line, which leaves shear stresses of up to 0.1 GPa. Like dislocations repeat every 43 Å on a glide plane, which makes a split or spread core narrower than a lone one. One dislocation takes the defect.", "method": "Plane-wave PAW DFT in our DFT code, at 0 K, with no vibrations or spin–orbit coupling. Every run has a cutoff of 330 eV (the middle of its fade, and below the program's default for many elements) and Gaussian smearing of 0.25 eV. PBEsol relaxed the structures, at its own lattice. The values in r²SCAN and RPBE are single points on those, scaled to each one's own volume. Each supercell's energy follows our DFT code's search for lower electronic states, magnetic ones included. The reference is a perfect supercell of 256 atoms with the same length along the line. Forces are under 0.02 eV/Å, with the atoms over 13 Å across the line from the defect held, on a 1×1×2 k-mesh that is shifted by a quarter step. Half-shifted meshes of 2×2×6 and 3×3×6 in the two cells, run from the same moments with no new search, change PBEsol's binding by +0.01 eV, which is added to each method's value. They also decide between places within 0.08 eV.", "search": "At the core the learned potential PET-MAD made 47 relaxations, from unlike sites and from random leaps. DFT relaxed 4 structures: the lowest of those and some sites picked for their strain or bonding. The perfect crystal was searched likewise, with 1 in DFT.", "known_errors": "This kind of calculation narrowly missed its check against measurements. r²SCAN gave 9 of 13 bindings within a factor of 1.5 (median error 18%), while H in Al, N in Fe, O in Ta and Ag in Al were 36 to 70% too weak. Differences between like cases had 13 of 16 signs right, but a median error of 53%, where 50% was allowed. That covers only the hosts Al, Fe, Ni, Cu, Ag, Ta and W. In a test with embedded-atom potentials, this cell bound a vacancy 27% more strongly in Mg and 57% more strongly in Zr than a cell over twice as wide. In 5 DFT repeats, a line at least half as long again changed the binding by 0.015 eV (3%) on average. In 11 random cases, a search twice as wide and from another seed changed none by over 0.03 eV (3%). On nine bindings in Al, Cu, Mo and W, eight of them in smaller cells, r²SCAN in VASP differed by 0.012 eV (2%) on average, and by at most 0.035 eV (9%). On 27 in Al, Nb and Ta it differed by 0.029 eV (4%) on average, and most for Fe, whose moments differed too: by 0.12 eV (14%) in Ta, and by 0.23 eV in Nb, where our DFT code found no binding. In 58 tests of r²SCAN, PBEsol and RPBE on small cells, these settings gave forces within 0.5% of those at 600 eV with the default cores.", "binding_energy_eV": {"PBEsol": 0.3, "r²SCAN": 0.38, "RPBE": 0.38}, "agreement": "All find attraction. They span 0.08 eV, or 23% of their mean size.", "by_place": {"about": "PBEsol's binding at each unlike place that it relaxed, on the relaxations' mesh, plus the finer meshes' change of the best place's binding. So the other rows can be 0.1 eV off.", "columns": ["x from the core's middle (Å)", "y", "the clean site's volume (% over the crystal's)", "nearest atoms", "binding (eV)"], "rows": [[4.4, 1.5, 8.8, "14 Zr at 3.11–3.64 Å", 0.3], [1.1, 1.5, 9.0, "13 Zr at 3.11–3.52 Å", 0.28], [19.3, 2.9, 0.0, "12 Zr at 3.19–3.29 Å", -0.01, "between the dislocations"], [0.9, -1.4, -4.2, "11 Zr at 3.01–3.28 Å", -0.26]]}, "structures_in_PBEsol": {"about": "Of the main states. Atoms are given in Å from the guest, with z along the line, and at the core y normal to {1-100}. The crystal's nearest neighbours are 3.17 Å apart. A Löwdin charge depends on its basis, and suits only a comparison of the two places.", "clean_core": {"atoms_unlike_the_crystal's_by_common_neighbour_analysis_in_5.12_ang_of_line": {"other": 16}}, "at_the_core": {"ang_from_the_core's_middle": 4.6, "side": "away from the extra half-plane (stretched)", "clean_site's_Voronoi_volume_percent_over_the_crystal's": 8.8, "nearest_atoms": "14 Zr at 3.11–3.64 Å", "ang_off_its_site": 0.05, "host_atoms_that_moved_over_0.3_bonds": 0, "Lowdin_charge_e": 0.04, "moment_added_to_the_cell_muB": 0.0, "atoms": ["Y 0.00 0.00 0.00", "Zr -0.45 -3.08 0.00", "Zr -1.69 1.16 -2.60", "Zr -1.69 1.16 2.60", "Zr -1.69 2.89 0.00", "Zr 1.81 1.11 2.59", "Zr 1.82 1.11 -2.59", "Zr 1.00 -1.78 2.66", "Zr 1.00 -1.78 -2.66", "Zr -3.38 0.02 0.00", "Zr 1.72 2.93 0.00", "Zr 3.51 0.27 0.00", "Zr -1.94 -1.68 -2.58", "Zr -1.94 -1.68 2.58", "Zr 2.49 -2.66 0.00", "Zr 0.04 3.72 -2.55", "Zr 0.04 3.72 2.56", "Zr -3.39 -2.99 0.00"]}, "in_the_perfect_crystal": {"nearest_atoms": "12 Zr at 3.20–3.24 Å", "ang_off_its_site": 0.0, "host_atoms_that_moved_over_0.3_bonds": 0, "Lowdin_charge_e": -0.16, "moment_added_to_the_cell_muB": 0.0, "atoms": ["Y 0.00 0.00 0.00", "Zr 1.63 -0.94 2.59", "Zr 0.00 1.88 2.59", "Zr -1.63 -0.94 2.59", "Zr 0.00 1.88 -2.59", "Zr -1.63 -0.94 -2.59", "Zr 1.63 -0.94 -2.59", "Zr -3.24 -0.01 0.00", "Zr -1.63 -2.80 0.00", "Zr 1.61 2.81 0.00", "Zr -1.61 2.81 0.00", "Zr 3.24 -0.01 0.00", "Zr 1.63 -2.80 0.00", "Zr 3.17 1.83 2.56", "Zr -3.18 1.83 2.56", "Zr -3.17 1.83 -2.56", "Zr 0.00 -3.67 2.56", "Zr 3.17 1.83 -2.56", "Zr 0.00 -3.67 -2.56"]}}, "run_times": ["PBEsol relaxation of the host alone in the dipole's cell, with a search for lower electronic states, in our DFT code (648 atoms): 279 s on one H100.", "a search of a defect's sites and shapes, with the learned potential PET-MAD, 2 runs (256 to 648 atoms): 62 to 77 s each on 16 vCPUs (Intel Xeon).", "PBEsol relaxation of the defect in the dipole's cell, with a search for lower electronic states, in our DFT code, 4 runs (648 atoms): 217 to 236 s each on one H100.", "PBEsol single point of the host alone in the dipole's cell, on a finer mesh, in our DFT code (648 atoms): 116 s on one H100.", "PBEsol single point of the defect in the dipole's cell, on a finer mesh, in our DFT code, 2 runs (648 atoms): 127 to 129 s each on one H100.", "r²SCAN single point of the defect in the dipole's cell, with a search for lower electronic states, in our DFT code (648 atoms): 481 s on one H100.", "r²SCAN single point of the host alone in the dipole's cell, with a search for lower electronic states, in our DFT code (648 atoms): 447 s on one H100.", "RPBE single point of the defect in the dipole's cell, with a search for lower electronic states, in our DFT code (648 atoms): 214 s on one H100.", "RPBE single point of the host alone in the dipole's cell, with a search for lower electronic states, in our DFT code (648 atoms): 210 s on one H100.", "PBEsol relaxation of the host alone in the perfect supercell, with a search for lower electronic states, in our DFT code (256 atoms): 39 s on one H100.", "PBEsol relaxation of the defect in the perfect supercell, with a search for lower electronic states, in our DFT code (256 atoms): 43 s on one H100.", "PBEsol single point of the host alone in the perfect supercell, on a finer mesh, in our DFT code (256 atoms): 26 s on one H100.", "PBEsol single point of the defect in the perfect supercell, on a finer mesh, in our DFT code (256 atoms): 28 s on one H100.", "r²SCAN single point of the defect in the perfect supercell, with a search for lower electronic states, in our DFT code (256 atoms): 65 s on one H100.", "r²SCAN single point of the host alone in the perfect supercell, with a search for lower electronic states, in our DFT code (256 atoms): 64 s on one H100.", "RPBE single point of the defect in the perfect supercell, with a search for lower electronic states, in our DFT code (256 atoms): 39 s on one H100.", "RPBE single point of the host alone in the perfect supercell, with a search for lower electronic states, in our DFT code (256 atoms): 40 s on one H100."]}